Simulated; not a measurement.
{"material": "Pnnm Bi₂O₂S(011) on P4mm PbTiO₃(100)", "family": "junctions of semiconductors and insulators", "design": {"substrate": "PbTiO3", "film": "Bi2O2S", "fit": 1}, "method": "One abrupt interface between two stoichiometric slabs in vacuum, at 0 K, with the film strained to the substrate. Indices are on the axes of each space group's standard setting. Each crystal was relaxed beforehand in r²SCAN+rVV10 in VASP. The learned potential PET-MAD ranked its faces and endings, and with D3 chose the arrangement, and but for magnetic metals and some other magnets set the film's thinning and inner displacements and each slab's far face, which DFT holds as they are. r²SCAN+rVV10 in our DFT code (PAW, 480 eV, dipole correction) relaxed up to 6 Å on each side of the interface, and the same atoms of each slab alone, for up to three pairs of endings. The values are those of the pair with the highest work of separation less the cost of its two cuts, which is the potential's less what the bare slabs gain in DFT. Band edges are those of the unstrained bulk crystals in HSE06, plus any spin–orbit shift, lined up by the atoms' potentials in each slab's middle, and followed to the interface along any field there. The spin–orbit shifts of PbTiO₃ and Bi₂O₂S are HSE06's own, on that build. They're how far the whole zone's edges move, against the mean potential, when the coupling is turned on.", "check_against_measurements": {"summary": "The valence offsets were compared with published measurements on 103 pairs, whatever face was measured, and the conduction offsets on 40, many of them derived from measured gaps. They were 0.91 and 0.93 eV off (root mean square). Half of the valence offsets were within 0.38 eV, but 19 missed by over 1 eV, and the worst by 3.9 eV. Sorted afterwards, those with a face that is said to be made neutral by a partly filled plane, or with a warning of a field, did no better than predicting no change, and those with a gap of over 6 eV were about 1.2 eV off. The work and the dipole are unchecked. About a fifth of the library was added after this comparison: most of its magnets, ordered alloys and semimetals, every crystal of over 24 atoms, and those with Pr, Nd or a noble gas.", "properties": {"valence offset": {"bar": "missed, with a mean error in a change of 0.92 eV, against a bar of 0.35 and 1.76 for predicting no change", "least_change_taken_as_resolved": "0.95 eV"}, "conduction offset": {"bar": "missed, with a mean error in a change of 0.70 eV, against a bar of 0.35 and 1.42 for predicting no change", "least_change_taken_as_resolved": "0.95 eV"}}}, "warnings": ["Nothing tests how far the two crystals would react in time, or whether this interface could be grown. Other faces, endings or oxygen contents can give very different values."], "caution": "Some of these results are doubtful; see the notes after them.", "substrate": {"formula": "PbTiO3", "space_group": "P4mm", "lattice_lengths_A": [3.895, 3.895, 4.133], "face": "(100)", "cells_in_the_ending": 1, "outer_planes_before_relaxing": "TiO₂, PbO at 1.9 Å", "on_the_relaxed_bare_face": "each element's outermost atom lies at a depth of 0.0 Å for O, 0.2 Å for Ti and 1.8 Å for Pb", "hse06_gap_eV": 2.84, "r2scan_rvv10_gap_without_spin_orbit_coupling_eV": 2.0, "spin_orbit_coupling_included": true, "bare_ionisation_energy_eV": 6.12, "bare_electron_affinity_eV": 3.27}, "film": {"formula": "Bi2O2S", "space_group": "Pnnm", "lattice_lengths_A": [3.871, 11.922, 3.836], "face": "(011)", "cells_in_the_ending": 1, "outer_planes_before_relaxing": "Bi₂, O₂ at 0.4 Å, S₂ at 1.3 Å, O₂ at 2.2 Å", "on_the_relaxed_bare_face": "each element's outermost atom lies at a depth of 0.0 Å for Bi, 0.1 Å for O and 1.1 Å for S", "note": "The lattice lengths are the unstrained crystal's, and the bare levels the strained film's.", "hse06_gap_eV": 1.23, "r2scan_rvv10_gap_without_spin_orbit_coupling_eV": 1.17, "spin_orbit_coupling_included": true, "bare_ionisation_energy_eV": 4.95, "bare_electron_affinity_eV": 3.73}, "fit": "1 cell of Bi₂O₂S(011) on 3 of PbTiO₃(100), with [100] along [010], in 48.3 Å² and 145 atoms; the film is strained by +0.6% and −1.0% in the plane and +0.3% along its normal", "values": {"valence_offset_eV": 0.2, "conduction_offset_eV": -1.42, "work_of_separation_J_per_m2": 0.98, "shortest_distance_across_A": 1.89, "interface_dipole_eV": -0.97, "alignment": "straddling (type I), with the lower conduction edge in Bi₂O₂S and the higher valence edge in Bi₂O₂S"}, "standard_errors": {}, "definitions": {"valence_offset_eV": "The film's valence edge less the substrate's.", "conduction_offset_eV": "The film's conduction edge less the substrate's.", "work_of_separation_J_per_m2": "The energy to part the interface into two relaxed slabs, with the film still strained.", "shortest_distance_across_A": "The shortest distance between an atom of the substrate and one of the film.", "interface_dipole_eV": "How far joining raises the film's levels against the substrate's, from where a common vacuum level puts them."}, "search": ["the learned potential PET-MAD, with D3's dispersion, relaxed 32 placings of 2 pairs of endings, and has a work of separation of 1.00 J/m² for this one", "PbTiO₃ ends, before relaxing and in one cell of its face, in TiO₂, PbO at 1.9 Å", "Bi₂O₂S ends, before relaxing and in one cell of its face, in Bi₂, O₂ at 0.4 Å, S₂ at 1.3 Å, O₂ at 2.2 Å"], "other_endings": ["in the same DFT with PbTiO₃ ending in PbO, TiO₂ at 1.9 Å, which ranks 0.32 J/m² behind: valence offset +0.15 eV, conduction offset −1.47 eV, dipole −0.02 eV and work of separation 0.66 J/m², with a bare ionisation energy of 5.12 eV for PbTiO₃ and Bi–O nearest across (its joined cell's furthest atom, of Pb, moved 0.78 Å)"], "bonding": "shortest distance across 1.89 Å (O–Ti, the film's atom first); contacts within 1.17 times their covalent radii and 0.7 Å of both atoms' shortest: O–Ti 4.1 per nm² at 1.89–2.05 Å, Bi–O 4.1 per nm² at 2.32–2.47 Å, S–Ti 2.1 per nm² at 2.67 Å", "structure": {"cell_A": [[3.895, 0.0, 0.0], [0.0, 12.399, 0.0], [0.0, 0.0, 57.6]], "symbols": "Pb O Ti O O Pb O Ti O O Pb O Ti O O Pb O Ti O O Pb O Ti O O Pb O Ti O O Pb O Ti O O Pb O Ti O O Pb O Ti O O Pb O Ti O O Pb O Ti O O Pb O Ti O O Pb O Ti O O Pb O Ti O O Pb O Ti O O Bi Bi O O S S O O Bi Bi Bi Bi O O S S O O Bi Bi Bi Bi O O S S O O Bi Bi Bi Bi O O S S O O Bi Bi Bi Bi O O S S O O Bi Bi Bi Bi O O S S O O Bi Bi Bi Bi O O S S O O Bi Bi", "substrate_atoms": 75, "positions_from_the_learned_potential_A": [[0.01, 12.23, 6.93], [1.95, 2.58, 6.92], [1.95, 2.21, 8.77], [1.94, 0.44, 8.78], [3.89, 2.58, 8.8], [0.01, 12.38, 10.8], [1.94, 2.56, 10.77], [1.95, 2.23, 12.71], [1.95, 0.44, 12.71], [0.0, 2.54, 12.71], [0.0, 0.02, 14.65], [1.95, 2.54, 14.65], [1.95, 2.23, 16.6], [1.95, 0.44, 16.6], [0.0, 2.54, 16.6], [0.0, 0.02, 18.55], [1.95, 2.54, 18.55], [1.94, 2.26, 20.47], [1.95, 0.47, 20.48], [0.02, 2.55, 20.48], [3.77, 0.07, 22.3], [2.01, 2.49, 22.42], [1.99, 2.14, 24.28], [1.93, 0.4, 24.22], [0.08, 2.5, 24.37], [0.01, 3.96, 6.93], [1.95, 6.71, 6.92], [1.95, 6.35, 8.77], [1.94, 4.57, 8.78], [3.89, 6.71, 8.8], [0.01, 4.12, 10.8], [1.94, 6.69, 10.77], [1.95, 6.36, 12.71], [1.95, 4.58, 12.71], [0.0, 6.68, 12.71], [0.0, 4.15, 14.65], [1.95, 6.68, 14.65], [1.95, 6.36, 16.6], [1.95, 4.58, 16.6], [0.0, 6.68, 16.6], [0.0, 4.15, 18.55], [1.95, 6.68, 18.55], [1.97, 6.38, 20.56], [1.97, 4.59, 20.52], [0.02, 6.69, 20.52], [0.04, 4.2, 22.48], [1.99, 6.7, 22.5], [2.07, 6.26, 24.61], [2.0, 4.49, 24.26], [0.08, 6.61, 24.5], [0.01, 8.09, 6.93], [1.95, 10.85, 6.92], [1.95, 10.48, 8.77], [1.94, 8.7, 8.78], [3.89, 10.84, 8.8], [0.01, 8.25, 10.8], [1.94, 10.82, 10.77], [1.95, 10.5, 12.71], [1.95, 8.71, 12.71], [0.0, 10.81, 12.71], [0.0, 8.28, 14.65], [1.95, 10.81, 14.65], [1.95, 10.5, 16.6], [1.95, 8.71, 16.6], [0.0, 10.81, 16.6], [0.0, 8.28, 18.55], [1.95, 10.81, 18.55], [1.92, 10.44, 20.47], [1.94, 8.69, 20.48], [3.87, 10.82, 20.46], [0.05, 8.19, 22.62], [1.86, 10.81, 22.4], [1.68, 10.75, 24.3], [1.89, 8.88, 24.59], [3.76, 10.8, 24.34], [1.4, 5.82, 50.68], [2.67, 12.02, 50.68], [3.18, 4.56, 50.55], [0.9, 10.76, 50.55], [1.12, 1.43, 49.51], [2.97, 7.62, 49.51], [2.83, 11.1, 48.74], [1.24, 4.9, 48.74], [0.86, 9.92, 48.54], [3.21, 3.73, 48.54], [1.41, 6.66, 47.1], [2.66, 0.47, 47.1], [3.2, 5.34, 46.85], [0.88, 11.54, 46.85], [1.05, 2.46, 45.87], [3.04, 8.65, 45.87], [2.78, 12.06, 45.0], [1.3, 5.86, 45.0], [0.73, 10.87, 44.62], [3.35, 4.67, 44.62], [1.4, 7.66, 43.55], [2.68, 1.46, 43.56], [3.25, 6.47, 43.18], [0.83, 0.27, 43.18], [1.07, 3.66, 42.26], [3.02, 9.85, 42.26], [2.78, 0.82, 41.34], [1.3, 7.03, 41.34], [0.73, 12.03, 40.96], [3.35, 5.83, 40.96], [1.4, 8.82, 39.89], [2.68, 2.62, 39.9], [3.25, 7.64, 39.52], [0.83, 1.44, 39.52], [1.07, 4.82, 38.6], [3.02, 11.02, 38.6], [2.78, 1.99, 37.68], [1.3, 8.19, 37.68], [0.73, 0.8, 37.3], [3.35, 7.0, 37.3], [1.4, 9.99, 36.23], [2.68, 3.78, 36.24], [3.25, 8.8, 35.85], [0.83, 2.6, 35.86], [1.07, 5.98, 34.94], [3.02, 12.18, 34.94], [2.78, 3.15, 34.02], [1.3, 9.35, 34.02], [0.73, 1.96, 33.64], [3.35, 8.16, 33.64], [1.4, 11.15, 32.57], [2.68, 4.95, 32.57], [3.25, 9.96, 32.19], [0.83, 3.76, 32.19], [1.09, 7.05, 31.29], [2.87, 1.03, 31.27], [2.7, 4.17, 30.42], [1.4, 10.62, 30.29], [0.72, 2.97, 30.13], [3.46, 9.31, 30.03], [1.56, 11.92, 28.32], [2.39, 5.98, 28.89], [3.47, 10.87, 28.3], [0.62, 4.78, 28.49], [1.43, 8.34, 28.05], [2.19, 2.38, 26.92], [2.18, 5.88, 26.44], [1.7, 10.93, 26.34], [0.35, 4.2, 26.32], [3.35, 9.37, 26.34]], "relaxed_positions_A": [[0.01, 12.23, 6.93], [1.95, 2.58, 6.92], [1.95, 2.21, 8.77], [1.94, 0.44, 8.78], [3.89, 2.58, 8.8], [0.01, 12.38, 10.8], [1.94, 2.56, 10.77], [1.95, 2.23, 12.71], [1.95, 0.44, 12.71], [0.0, 2.54, 12.71], [0.0, 0.02, 14.65], [1.95, 2.54, 14.65], [1.95, 2.23, 16.6], [1.95, 0.44, 16.6], [0.0, 2.54, 16.6], [0.0, 0.02, 18.55], [1.95, 2.54, 18.55], [1.94, 2.26, 20.47], [1.94, 0.48, 20.48], [0.02, 2.55, 20.49], [3.78, 0.08, 22.29], [2.02, 2.5, 22.42], [2.0, 2.14, 24.28], [1.93, 0.4, 24.22], [0.09, 2.52, 24.39], [0.01, 3.96, 6.93], [1.95, 6.71, 6.92], [1.95, 6.35, 8.77], [1.94, 4.57, 8.78], [3.89, 6.71, 8.8], [0.01, 4.12, 10.8], [1.94, 6.69, 10.77], [1.95, 6.36, 12.71], [1.95, 4.58, 12.71], [0.0, 6.68, 12.71], [0.0, 4.15, 14.65], [1.95, 6.68, 14.65], [1.95, 6.36, 16.6], [1.95, 4.58, 16.6], [0.0, 6.68, 16.6], [0.0, 4.15, 18.55], [1.95, 6.68, 18.55], [1.97, 6.39, 20.55], [1.96, 4.59, 20.53], [0.02, 6.68, 20.53], [0.05, 4.21, 22.46], [1.99, 6.69, 22.51], [2.07, 6.27, 24.6], [1.99, 4.49, 24.28], [0.07, 6.62, 24.5], [0.01, 8.09, 6.93], [1.95, 10.85, 6.92], [1.95, 10.48, 8.77], [1.94, 8.7, 8.78], [3.89, 10.84, 8.8], [0.01, 8.25, 10.8], [1.94, 10.82, 10.77], [1.95, 10.5, 12.71], [1.95, 8.71, 12.71], [0.0, 10.81, 12.71], [0.0, 8.28, 14.65], [1.95, 10.81, 14.65], [1.95, 10.5, 16.6], [1.95, 8.71, 16.6], [0.0, 10.81, 16.6], [0.0, 8.28, 18.55], [1.95, 10.81, 18.55], [1.92, 10.44, 20.47], [1.94, 8.69, 20.48], [3.86, 10.81, 20.47], [0.04, 8.2, 22.62], [1.86, 10.81, 22.4], [1.69, 10.77, 24.29], [1.89, 8.88, 24.58], [3.75, 10.8, 24.35], [1.4, 5.81, 50.67], [2.68, 12.01, 50.67], [3.18, 4.55, 50.54], [0.9, 10.75, 50.54], [1.12, 1.42, 49.5], [2.97, 7.61, 49.5], [2.84, 11.09, 48.73], [1.25, 4.89, 48.73], [0.86, 9.91, 48.53], [3.22, 3.71, 48.53], [1.42, 6.65, 47.09], [2.66, 0.45, 47.09], [3.2, 5.33, 46.84], [0.88, 11.53, 46.84], [1.05, 2.44, 45.86], [3.04, 8.64, 45.86], [2.79, 12.05, 44.99], [1.3, 5.85, 44.99], [0.73, 10.86, 44.61], [3.35, 4.66, 44.62], [1.4, 7.65, 43.55], [2.68, 1.45, 43.55], [3.25, 6.46, 43.17], [0.84, 0.26, 43.17], [1.07, 3.64, 42.25], [3.02, 9.84, 42.25], [2.79, 0.81, 41.33], [1.3, 7.02, 41.33], [0.73, 12.02, 40.95], [3.35, 5.82, 40.95], [1.4, 8.81, 39.88], [2.68, 2.61, 39.89], [3.25, 7.63, 39.51], [0.84, 1.43, 39.51], [1.07, 4.81, 38.59], [3.02, 11.0, 38.59], [2.79, 1.98, 37.67], [1.3, 8.18, 37.67], [0.73, 0.78, 37.29], [3.35, 6.98, 37.29], [1.4, 9.97, 36.22], [2.68, 3.77, 36.23], [3.25, 8.79, 35.84], [0.84, 2.59, 35.85], [1.07, 5.97, 34.93], [3.02, 12.17, 34.93], [2.79, 3.14, 34.01], [1.3, 9.34, 34.01], [0.73, 1.95, 33.63], [3.35, 8.15, 33.63], [1.4, 11.14, 32.56], [2.68, 4.93, 32.56], [3.25, 9.95, 32.18], [0.84, 3.75, 32.18], [1.1, 7.06, 31.3], [2.88, 1.02, 31.29], [2.7, 4.17, 30.41], [1.4, 10.6, 30.29], [0.73, 2.97, 30.12], [3.47, 9.29, 30.03], [1.54, 11.9, 28.31], [2.39, 5.97, 28.85], [3.46, 10.86, 28.29], [0.62, 4.78, 28.5], [1.44, 8.34, 28.04], [2.2, 2.37, 26.93], [2.2, 5.88, 26.45], [1.7, 10.92, 26.34], [0.35, 4.19, 26.3], [3.36, 9.36, 26.32]], "largest_force_eV_per_A": 0.065}, "notes_on_the_results": {"warnings": ["The comparison with measurements had no search of the whole zone, and took every spin–orbit shift from r²SCAN, so it doesn't test how the edges of PbTiO₃ and Bi₂O₂S are found here."]}, "run_times": ["structure search with the learned potential PET-MAD and D3 (145 atoms): 480 s on 16 vCPUs (AMD EPYC).", "r²SCAN+rVV10 potentials and edges of a bulk crystal in our DFT code, 2 runs (5 to 10 atoms): 4 to 5 s each on 16 vCPUs (AMD EPYC).", "HSE06 band edges of a bulk crystal in our DFT code, 2 runs (5 to 10 atoms): 10 to 12 s each on 16 vCPUs (AMD EPYC).", "r²SCAN+rVV10 relaxation of a slab in our DFT code, 5 runs (70 to 145 atoms): 33 to 664 s each on 16 vCPUs (AMD EPYC, Intel Xeon).", "r²SCAN+rVV10 single point of a slab in our DFT code, 5 runs (70 to 145 atoms): 19 to 214 s each on 16 vCPUs (AMD EPYC, Intel Xeon).", "HSE06 band edges of PbTiO₃, at listed points and over the zone, in our DFT code (5 atoms): 12 s on 16 vCPUs (AMD EPYC).", "HSE06 band edges of PbTiO₃ over the zone, without and with spin–orbit coupling, each started from r²SCAN, in our DFT code (5 atoms): 39 s on 16 vCPUs (Intel Xeon).", "HSE06 band edges of Bi₂O₂S, at listed points and over the zone, in our DFT code (10 atoms): 16 s on 16 vCPUs (AMD EPYC).", "HSE06 band edges of Bi₂O₂S over the zone, without and with spin–orbit coupling, each started from r²SCAN, in our DFT code (10 atoms): 203 s on 16 vCPUs (Intel Xeon)."]}